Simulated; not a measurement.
{"property": "nucleation of a metal on a surface: a small cluster, flat against heaped", "metal": "Mn", "atoms": 4, "substrate": "Ru(0001), with a full layer of H in fcc hollows", "series": ["Mn clusters on Ru(0001), with a full layer of H in fcc hollows, by the number of atoms", "Clusters of 4 atoms on Ru(0001), with a full layer of H in fcc hollows, by the metal", "Clusters of 4 Mn atoms, by the substrate"], "slab": "The slab was cut from the bulk crystal, with 4 atomic layers. The lowest 2 are held at the bulk's places. Its cell has 80 atoms.", "method": "Plane-wave PAW DFT, with a dipole correction, a 3×3 k-mesh and 0.15 eV of Gaussian smearing, from which the energies are extrapolated to none. r²SCAN+rVV10 (cutoff 510 eV) chose the structures. RPBE (510 eV) and PBEsol (510 eV) relaxed those again wherever they give a value, with no wider search. All are on r²SCAN+rVV10's lattice. In the DFT code each final energy had a search for lower electronic states with collinear spins, which doesn't try every magnetic order. There is no spin–orbit, zero-point or thermal term, and no vibrations were calculated. The free atom is in each method's lowest state, which needn't be the real atom's.", "search": "The learned potentials PET-MAD-S v1.6.0 and PET-OMat-S v1.0.0 (with D3) and a third one relaxed 466 random, grown and altered starts, and any that split or came within 4.3 Å of its periodic image was dropped. r²SCAN+rVV10 at 450 eV on a 2×2 k-mesh shifted off Γ began to relax 20 of their low structures, and went on with 6, of which 3 had the full settings. A potential also chose some of the relaxations' steps, but every structure here ends on DFT's own forces (at most 0.06 eV/Å, or 0.08 in the other relaxed methods).", "definitions": "A cluster is heaped if an atom sits on top of others, or stands over 1.2 Å above one and clearly further from the slab, so an upright one counts. Any other is called flat, and can be tilted, puckered or even three-dimensional. Either may be a saddle. One under which a bond of the slab has parted counts apart, as reacted. Reactions, alloying and defects weren't searched for. But for their difference, the energies are of the lower of flat and heaped, and a positive binding is a gain.", "known_errors": "This method missed our own marks against measurements. In r²SCAN+rVV10, dimers' binding on metals had a median error of 47% (0.09 eV; always guessing the measured median gives 34%), too strong in 6 of 14, with the right sign in 10 of 11 changes over 0.1 eV. Lone atoms' binding, nearly all on metals, had a median error of 26% (0.53 eV; always guessing the measured median gives 15%), too strong in 21 of 26, with the right sign in 48 of 62 changes over 0.1 eV. Whether the flat cluster of six is the lower gave the observed wetting in 50 of 59 pairs, and wrongly said 'wets' in 9 and 'does not wet' in 0, while guessing that metals alone are wetted gets 50. No nitride, silica or passivated face was among these. A search of twice the effort from another seed, on 25 random pairs of this sort, ended over 0.1 eV lower for 8 of 129 structures and as much higher for 1 (by at most 1.2 eV, or 11% of that one's binding against free atoms). It found 6 forms that the first hadn't, and missed 3. With a denser mesh (and a metal one layer thicker) or a wider sheet, the binding per atom of 12 clusters of four against free atoms moved by at most 0.09 eV (2%). Heaped less flat moved by at most 0.11 eV (10% of its mean size), but for one case whose new search missed the lowest heap, by 2.0 eV.", "doubts": ["Some of these results are doubtful; see the notes after them."], "energies_eV": {"heaped less flat, for the whole cluster (positive if flat is lower)": {"r²SCAN+rVV10": 1.02, "RPBE": 0.53, "PBEsol": 0.74}, "binding per atom, against lone adatoms": {"r²SCAN+rVV10": 0.36, "RPBE": 0.38, "PBEsol": 0.44}, "binding of the last atom, against a lone adatom": {"r²SCAN+rVV10": 0.5, "RPBE": 0.52, "PBEsol": 0.57}, "binding per atom, against free atoms": {"r²SCAN+rVV10": 2.98, "RPBE": 2.42, "PBEsol": 3.46}, "binding against two clusters, of 2 and 2 atoms": {"r²SCAN+rVV10": 0.96, "RPBE": 0.93, "PBEsol": 0.97}}, "agreement_on_the_sign": {"heaped less flat, for the whole cluster (positive if flat is lower)": "all 3 methods agree", "binding per atom, against lone adatoms": "all 3 methods agree"}, "reacted_over_the_lowest_intact_in_r²SCAN+rVV10_eV": -1.13, "structures_in_r²SCAN+rVV10": {"surface_cell_ang": [[10.79, 0.0], [-5.39, 9.34]], "flat": {"shape": "planar", "raised_atoms": 0, "distances_between_neighbours_ang": [2.62, 2.62, 2.72, 2.72, 2.76], "each_atom's_nearest_in_the_slab_ang": ["H 1.98, H 2.06, H 2.06, Ru 2.66, Ru 2.75, Ru 2.78", "H 2.00, H 2.00, H 2.00, Ru 2.70, Ru 2.70, Ru 2.72", "H 1.97, H 2.08, H 2.08, Ru 2.65, Ru 2.65, Ru 2.67", "H 1.98, H 2.06, H 2.06, Ru 2.66, Ru 2.75, Ru 2.78"], "heights_over_the_clean_slab's_highest_atom_but_H_ang": [2.24, 2.23, 2.16, 2.24], "largest_move_of_a_slab_atom_but_H_ang": 0.07, "bader_charge_e": 2.19, "atoms'_Hirshfeld_moments_muB": [4.2, -4.4, -4.3, 4.2], "moment_of_the_cell_muB": -0.2, "work_function_eV": 4.19, "binding_within_the_cluster_lifted_off_and_frozen_eV": 3.36, "binding_of_that_frozen_cluster_to_the_slab_eV": 8.56, "distance_to_its_periodic_image_ang": 7.2, "atoms_from_its_middle_ang": ["Mn -0.71 -1.18 0.02", "Mn 2.00 -1.16 0.01", "Mn -1.95 1.13 -0.06", "Mn 0.66 1.21 0.02"], "nearest_slab_atoms_ang": ["H -3.38 1.95 -1.14", "H -0.70 -2.79 -1.13", "H 2.06 2.00 -1.13", "H 3.47 -0.44 -1.13", "H 2.11 -2.79 -1.13", "H 0.68 -0.39 -1.28", "H -2.49 -0.70 -0.91", "H -0.64 2.51 -0.91", "Ru -2.00 2.72 -2.18", "Ru -3.35 0.37 -2.18", "Ru -2.03 -1.96 -2.15", "Ru 0.68 2.74 -2.15", "Ru -0.67 0.39 -2.27", "Ru 2.08 0.41 -2.19", "Ru 0.69 -2.00 -2.19", "Ru 3.41 -1.97 -2.17", "H 0.73 4.28 -1.17", "H -3.34 -2.77 -1.17", "H -2.05 4.26 -1.19", "H -4.72 -0.36 -1.19", "H 4.72 -2.73 -1.15"]}, "heaped": {"shape": "three-dimensional", "raised_atoms": 1, "distances_between_neighbours_ang": [2.57, 2.57, 2.61, 2.61, 2.78, 2.89], "each_atom's_nearest_in_the_slab_ang": ["H 1.93, H 2.06, H 2.10, Ru 2.60, Ru 2.65, Ru 2.70", "H 1.93, H 2.06, H 2.10, Ru 2.60, Ru 2.65, Ru 2.70", "H 3.41", "H 1.98, H 2.07, H 2.07, Ru 2.66, Ru 2.66, Ru 2.66"], "heights_over_the_clean_slab's_highest_atom_but_H_ang": [2.15, 2.15, 4.29, 2.16], "largest_move_of_a_slab_atom_but_H_ang": 0.05, "bader_charge_e": 1.72, "atoms'_Hirshfeld_moments_muB": [4.0, 4.0, -4.8, -4.2], "moment_of_the_cell_muB": -1.2, "work_function_eV": 3.67, "binding_within_the_cluster_lifted_off_and_frozen_eV": 4.05, "binding_of_that_frozen_cluster_to_the_slab_eV": 6.84, "distance_to_its_periodic_image_ang": 8.0, "atoms_from_its_middle_ang": ["Mn 1.23 0.90 -0.54", "Mn -0.16 -1.51 -0.54", "Mn 0.31 -0.18 1.60", "Mn -1.38 0.80 -0.53"], "nearest_slab_atoms_ang": ["H 2.66 1.63 -1.61", "H -0.08 -3.12 -1.61", "H -2.83 1.63 -1.60", "H -0.12 2.18 -1.41", "H -1.94 -0.99 -1.41", "H 1.65 -0.95 -1.43", "Ru -1.47 -2.29 -2.65", "Ru 1.25 2.42 -2.65", "Ru 2.61 0.05 -2.64", "Ru 1.26 -2.28 -2.64", "Ru -2.81 0.05 -2.64", "Ru -1.45 2.41 -2.64", "Ru -0.09 0.05 -2.74", "H 1.28 3.97 -1.65", "H -2.80 -3.09 -1.65", "H 3.96 -0.69 -1.65", "H 2.58 -3.08 -1.65", "H -1.49 3.96 -1.65", "H -4.17 -0.69 -1.65"]}, "reacted": {"shape": "planar", "distances_between_neighbours_ang": [2.59, 2.64, 2.71, 2.73], "each_atom's_nearest_in_the_slab_ang": ["H 1.84, H 1.91, H 1.95, Ru 2.60, Ru 2.61, Ru 2.63", "H 1.80, H 1.98, H 2.01, Ru 2.63, Ru 2.65, Ru 2.65", "H 1.77, H 1.92, H 2.02, Ru 2.57, Ru 2.61, Ru 2.68", "H 1.83, H 1.93, H 1.93, Ru 2.59, Ru 2.60, Ru 2.62"], "heights_over_the_clean_slab's_highest_atom_but_H_ang": [2.12, 2.17, 2.11, 2.12], "slab_bonds_parted": {"H–Ru": 6}, "largest_move_of_a_slab_atom_but_H_ang": 0.05, "bader_charge_e": 3.26, "atoms'_Hirshfeld_moments_muB": [4.1, -3.9, 4.2, 4.1], "moment_of_the_cell_muB": 8.4, "work_function_eV": 3.82, "distance_to_its_periodic_image_ang": 5.5, "atoms_from_its_middle_ang": ["Mn -1.95 -0.01 -0.01", "Mn 0.69 -0.03 0.05", "Mn 1.90 -2.32 -0.02", "Mn -0.63 2.36 -0.01"], "nearest_slab_atoms_ang": ["H 1.31 -1.23 1.24", "H -0.77 0.90 1.08", "H -1.98 -1.61 -1.05", "H 2.08 -3.93 -1.07", "H -2.02 3.23 -1.05", "H 0.77 3.19 -1.05", "H -3.41 0.78 -1.04", "H 2.11 0.82 -1.04", "H 3.46 -1.55 -1.05", "Ru 0.69 -3.11 -2.14", "Ru -0.62 3.93 -2.08", "Ru 0.74 1.57 -2.07", "Ru -3.34 -0.77 -2.08", "Ru -0.61 -0.79 -2.11", "Ru 2.07 -0.75 -2.10", "Ru -2.00 1.58 -2.11", "Ru 3.42 -3.09 -2.09", "H -0.60 -3.84 -1.06", "H -0.65 5.46 -1.05", "H -4.65 -1.53 -1.07"]}}, "lone_adatom": {"binding_against_the_free_atom_eV": {"r²SCAN+rVV10": 2.62, "RPBE": 2.04, "PBEsol": 3.02}, "in_r²SCAN+rVV10": {"each_atom's_nearest_in_the_slab_ang": ["H 1.94, H 1.95, H 1.95, Ru 2.60, Ru 2.60, Ru 2.60"], "heights_over_the_clean_slab's_highest_atom_but_H_ang": [2.08], "largest_move_of_a_slab_atom_but_H_ang": 0.05, "bader_charge_e": 0.84, "atoms'_Hirshfeld_moments_muB": [4.4], "moment_of_the_cell_muB": 3.9, "work_function_eV": 4.15}}, "free_atom's_unpaired_electrons": {"r²SCAN+rVV10": 5.0, "RPBE": 5.0, "PBEsol": 5.0}, "clean_slab_in_r²SCAN+rVV10": {"work_function_eV": 5.06}, "other_runs": "Those of the lone adatom, the clean slab and the other references are in this pair's record of two atoms, and each smaller cluster's in its own.", "notes_on_the_results": {"doubts": ["With 4 Mn a learned potential gave a lower structure that came too near its periodic image, such as an endless chain, so a larger cell may hold a lower and longer shape.", "With 1, 2, 3 and 4 Mn a reacted structure lies lower in r²SCAN+rVV10, so the intact ones that the energies use are only metastable."]}, "run_times": ["relaxations with a learned potential, and not DFT, 5 runs (84 atoms): 1 to 18 s each on one shared H100.", "search for a cluster's structures on the learned potential PET-MAD-S v1.6.0 (84 atoms): 598 s on 8 vCPUs (Intel Xeon).", "search for a cluster's structures on the learned potential PET-OMat-S v1.0.0 (84 atoms): 490 s on 8 vCPUs (AMD EPYC).", "r²SCAN+rVV10 points of a first look at a cluster, in the DFT code, 7 runs (84 atoms): 359 to 562 s each on 8 vCPUs (AMD EPYC, AMD EPYC 9755).", "r²SCAN+rVV10 points of a first look at a cluster (first steps chosen on PET-OMat-S v1.0.0, corrected to them), in the DFT code, 9 runs (84 atoms): 345 to 552 s each on 8 vCPUs (AMD EPYC, AMD EPYC 9755, Intel Xeon).", "r²SCAN+rVV10 points of a first look at a cluster (first steps chosen on PET-MAD-S v1.6.0, corrected to them), in the DFT code, 4 runs (84 atoms): 402 to 948 s each on 8 vCPUs (AMD EPYC, AMD EPYC 9755, Intel Xeon).", "r²SCAN+rVV10 points that relax a cluster, in the DFT code, 2 runs (84 atoms): 149 to 292 s each on 8 vCPUs (AMD EPYC, Intel Xeon).", "r²SCAN+rVV10 points that relax a cluster (first steps chosen on PET-OMat-S v1.0.0, corrected to them), in the DFT code, 3 runs (84 atoms): 135 to 614 s each on 8 vCPUs (AMD EPYC, Intel Xeon).", "r²SCAN+rVV10 points that relax a cluster, with the search for lower states (first steps chosen on PET-OMat-S v1.0.0, corrected to them), in the DFT code, 2 runs (84 atoms): 1,305 to 2,758 s each on 16 vCPUs (AMD EPYC).", "r²SCAN+rVV10 points that relax a cluster, with the search for lower states, in the DFT code (84 atoms): 2,482 s on 16 vCPUs (Intel Xeon).", "RPBE points that relax a cluster, with the search for lower states (first steps chosen on PET-OMat-S v1.0.0, corrected to them), in the DFT code (84 atoms): 983 s on 16 vCPUs (Intel Xeon).", "PBEsol points that relax a cluster, with the search for lower states (first steps chosen on PET-OMat-S v1.0.0, corrected to them), in the DFT code (84 atoms): 1,149 s on 16 vCPUs (AMD EPYC).", "r²SCAN+rVV10 single points of a cluster lifted off its slab, with the search for lower states, in the DFT code, 2 runs (4 atoms): 103 to 263 s each on 8 vCPUs (AMD EPYC 9755, Intel Xeon).", "RPBE points that relax a cluster, with the search for lower states, in the DFT code (84 atoms): 3,081 s on 16 vCPUs (Intel Xeon).", "PBEsol points that relax a cluster, with the search for lower states, in the DFT code (84 atoms): 3,026 s on 16 vCPUs (Intel Xeon)."]}